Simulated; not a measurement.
{"material": "P2₁/c BaO₂H₂(001) on P6₃mc GaN(10-10)", "family": "junctions of semiconductors and insulators", "design": {"substrate": "GaN", "film": "BaO2H2", "fit": 1}, "method": "One abrupt interface between two stoichiometric slabs in vacuum, at 0 K, with the film strained to the substrate. Indices are on the axes of each space group's standard setting. Each crystal was relaxed beforehand in r²SCAN+rVV10 in VASP. The learned potential PET-MAD ranked its faces and endings, and with D3 chose the arrangement, and but for magnetic metals and some other magnets set the film's thinning and inner displacements and each slab's far face, which DFT holds as they are. r²SCAN+rVV10 in our DFT code (PAW, 480 eV, dipole correction) relaxed up to 6 Å on each side of the interface, and the same atoms of each slab alone, for up to three pairs of endings. The values are those of the pair with the highest work of separation less the cost of its two cuts, which is the potential's less what the bare slabs gain in DFT. Band edges are those of the unstrained bulk crystals in HSE06, plus any spin–orbit shift from r²SCAN in VASP, lined up by the atoms' potentials in each slab's middle, and followed to the interface along any field there.", "check_against_measurements": {"summary": "The valence offsets were compared with published measurements on 103 pairs, whatever face was measured, and the conduction offsets on 40, many of them derived from measured gaps. They were 0.91 and 0.93 eV off (root mean square). Half of the valence offsets were within 0.38 eV, but 19 missed by over 1 eV, and the worst by 3.9 eV. Sorted afterwards, those with a face that is said to be made neutral by a partly filled plane, or with a warning of a field, did no better than predicting no change, and those with a gap of over 6 eV were about 1.2 eV off. The work and the dipole are unchecked. About a fifth of the library was added after this comparison: most of its magnets, ordered alloys and semimetals, every crystal of over 24 atoms, and those with Pr, Nd or a noble gas.", "properties": {"valence offset": {"bar": "missed, with a mean error in a change of 0.92 eV, against a bar of 0.35 and 1.76 for predicting no change", "least_change_taken_as_resolved": "0.95 eV"}, "conduction offset": {"bar": "missed, with a mean error in a change of 0.70 eV, against a bar of 0.35 and 1.42 for predicting no change", "least_change_taken_as_resolved": "0.95 eV"}}}, "warnings": ["Only those faces of BaO₂H₂ that have small cells were tried, so it may have one of lower energy.", "Nothing tests how far the two crystals would react in time, or whether this interface could be grown. Other faces, endings or oxygen contents can give very different values."], "caution": "Some of these results are doubtful; see the notes after them.", "substrate": {"formula": "GaN", "space_group": "P6_3mc", "lattice_lengths_A": [3.182, 3.182, 5.183], "face": "(10-10)", "cells_in_the_ending": 1, "outer_planes_before_relaxing": "GaN, GaN at 0.9 Å, GaN at 2.8 Å", "on_the_relaxed_bare_face": "each element's outermost atom lies at a depth of 0.0 Å for N and 0.2 Å for Ga", "hse06_gap_eV": 3.2, "r2scan_rvv10_gap_without_spin_orbit_coupling_eV": 2.32, "spin_orbit_coupling_included": true, "bare_ionisation_energy_eV": 6.54, "bare_electron_affinity_eV": 3.34}, "film": {"formula": "BaO2H2", "space_group": "P2_1/c", "lattice_lengths_A": [6.698, 7.79, 10.963], "face": "(001)", "cells_in_the_ending": 1, "outer_planes_before_relaxing": "BaO, BaO₂H₃ at 0.7 Å, O at 0.9 Å, H at 1.5 Å", "on_the_relaxed_bare_face": "each element's outermost atom lies at a depth of 0.0 Å for H, 0.9 Å for O and 0.9 Å for Ba", "note": "The lattice lengths are the unstrained crystal's, and the bare levels the strained film's.", "hse06_gap_eV": 6.48, "r2scan_rvv10_gap_without_spin_orbit_coupling_eV": 5.38, "spin_orbit_coupling_included": true, "bare_ionisation_energy_eV": 5.54, "bare_electron_affinity_eV": -0.94}, "fit": "2 cells of BaO₂H₂(001) on 6 of GaN(10-10), with [100] along [1-210], in 99.0 Å² and 328 atoms; the film is strained by −0.2% and −5.0% in the plane and +2.7% along its normal", "values": {"valence_offset_eV": -1.77, "conduction_offset_eV": 1.51, "work_of_separation_J_per_m2": 1.41, "shortest_distance_across_A": 1.91, "interface_dipole_eV": -2.77, "alignment": "straddling (type I), with the lower conduction edge in GaN and the higher valence edge in GaN"}, "standard_errors": {}, "definitions": {"valence_offset_eV": "The film's valence edge less the substrate's.", "conduction_offset_eV": "The film's conduction edge less the substrate's.", "work_of_separation_J_per_m2": "The energy to part the interface into two relaxed slabs, with the film still strained.", "shortest_distance_across_A": "The shortest distance between an atom of the substrate and one of the film.", "interface_dipole_eV": "How far joining raises the film's levels against the substrate's, from where a common vacuum level puts them."}, "search": ["the learned potential PET-MAD, with D3's dispersion, relaxed 32 placings, and has a work of separation of 1.44 J/m² for this one", "GaN ends, before relaxing and in one cell of its face, in GaN, GaN at 0.9 Å, GaN at 2.8 Å", "BaO₂H₂ ends, before relaxing and in one cell of its face, in BaO, BaO₂H₃ at 0.7 Å, O at 0.9 Å, H at 1.5 Å"], "other_endings": [], "bonding": "shortest distance across 1.91 Å (O–Ga, the film's atom first); contacts within 1.17 times their covalent radii and 0.7 Å of both atoms' shortest: O–Ga 4.0 per nm² at 1.91–1.95 Å, Ba–N 3.0 per nm² at 2.72–2.98 Å, Ba–Ga 4.0 per nm² at 3.19–3.55 Å", "structure": {"cell_A": [[6.365, 0.0, 0.0], [0.0, 15.548, 0.0], [0.0, 0.0, 50.4]], "symbols": "Ga N Ga N Ga N Ga N Ga N Ga N Ga N Ga N Ga N Ga N Ga N Ga N Ga N Ga N Ga N Ga N Ga N Ga N Ga N Ga N Ga N Ga N Ga N Ga N Ga N Ga N Ga N Ga N Ga N Ga N Ga N Ga N Ga N Ga N Ga N Ga N Ga N Ga N Ga N Ga N Ga N Ga N Ga N Ga N Ga N Ga N Ga N Ga N Ga N Ga N Ga N Ga N Ga N Ga N Ga N Ga N Ga N Ga N Ga N Ga N Ga N Ga N Ga N Ga N Ga N Ga N Ga N Ga N Ga N Ga N Ga N Ga N Ga N Ga N Ga N Ga N Ga N Ga N Ga N Ga N Ga N Ga N Ga N Ga N Ba O H O H O Ba H O H H O H Ba O H O H O Ba Ba O H O H O Ba H O H H O H Ba O H O H O Ba Ba O H O H O Ba H O H H O H Ba O H O H O Ba Ba O H O H O Ba H O H H O H Ba O H O H O Ba Ba O H O H O Ba H O H H O H Ba O H O H O Ba Ba O H O H O Ba H O H H O H Ba O H O H O Ba Ba O H O H O Ba H O H H O H Ba O H O H O Ba Ba O H O H O Ba H O H H O H Ba O H O H O Ba", "substrate_atoms": 168, "positions_from_the_learned_potential_A": [[3.18, 5.01, 6.95], [3.18, 3.22, 6.68], [1.59, 2.61, 7.49], [1.59, 0.66, 7.56], [1.59, 5.16, 9.46], [1.59, 3.22, 9.41], [0.0, 2.61, 10.32], [6.36, 0.65, 10.33], [3.18, 5.18, 12.16], [3.18, 3.23, 12.16], [1.59, 2.59, 13.08], [1.59, 0.64, 13.08], [1.59, 5.18, 14.92], [1.59, 3.23, 14.92], [0.0, 2.59, 15.84], [0.0, 0.64, 15.84], [3.18, 5.18, 17.68], [3.18, 3.23, 17.68], [1.59, 2.59, 18.6], [1.59, 0.64, 18.6], [1.6, 5.22, 20.44], [1.59, 3.26, 20.4], [0.01, 2.57, 21.25], [6.36, 0.62, 21.35], [3.18, 5.22, 23.26], [3.13, 3.25, 23.2], [1.49, 2.53, 23.99], [1.6, 0.65, 24.11], [3.18, 10.2, 6.95], [3.18, 8.41, 6.68], [1.59, 7.79, 7.49], [1.59, 5.84, 7.56], [1.59, 10.35, 9.46], [1.59, 8.41, 9.41], [0.0, 7.79, 10.32], [6.36, 5.83, 10.33], [3.18, 10.37, 12.16], [3.18, 8.41, 12.16], [1.59, 7.77, 13.08], [1.59, 5.82, 13.08], [1.59, 10.37, 14.92], [1.59, 8.41, 14.92], [0.0, 7.77, 15.84], [0.0, 5.82, 15.84], [3.18, 10.37, 17.68], [3.18, 8.41, 17.68], [1.59, 7.77, 18.6], [1.59, 5.82, 18.6], [1.59, 10.36, 20.43], [1.61, 8.41, 20.45], [0.02, 7.79, 21.38], [6.36, 5.84, 21.31], [3.21, 10.34, 23.16], [3.21, 8.4, 23.26], [1.64, 7.66, 24.13], [1.57, 5.78, 24.07], [3.18, 15.38, 6.95], [3.18, 13.59, 6.68], [1.59, 12.97, 7.49], [1.59, 11.02, 7.56], [1.59, 15.53, 9.46], [1.59, 13.59, 9.41], [0.0, 12.97, 10.32], [6.36, 11.01, 10.33], [3.18, 15.55, 12.16], [3.18, 13.6, 12.16], [1.59, 12.96, 13.08], [1.59, 11.0, 13.08], [1.59, 15.55, 14.92], [1.59, 13.6, 14.92], [0.0, 12.96, 15.84], [0.0, 11.0, 15.84], [3.18, 15.55, 17.68], [3.18, 13.6, 17.68], [1.59, 12.96, 18.6], [1.59, 11.0, 18.6], [1.59, 15.55, 20.44], [1.58, 13.59, 20.44], [6.34, 12.94, 21.33], [0.01, 11.0, 21.37], [3.16, 0.04, 23.22], [3.19, 13.63, 23.15], [1.61, 12.82, 23.74], [1.63, 11.02, 24.16], [6.36, 5.01, 6.95], [0.0, 3.22, 6.68], [4.78, 2.61, 7.49], [4.77, 0.66, 7.56], [4.77, 5.16, 9.46], [4.77, 3.22, 9.41], [3.18, 2.61, 10.32], [3.18, 0.65, 10.33], [6.36, 5.18, 12.16], [6.36, 3.23, 12.16], [4.77, 2.59, 13.08], [4.77, 0.64, 13.08], [4.77, 5.18, 14.92], [4.77, 3.23, 14.92], [3.18, 2.59, 15.84], [3.18, 0.64, 15.84], [6.36, 5.18, 17.68], [6.36, 3.23, 17.68], [4.77, 2.59, 18.6], [4.77, 0.64, 18.6], [4.77, 5.2, 20.43], [4.76, 3.24, 20.42], [3.15, 2.59, 21.3], [3.18, 0.65, 21.33], [6.36, 5.24, 23.15], [6.36, 3.28, 23.06], [4.78, 2.48, 23.61], [4.76, 0.7, 24.08], [6.36, 10.2, 6.95], [0.0, 8.41, 6.68], [4.78, 7.79, 7.49], [4.77, 5.84, 7.56], [4.77, 10.35, 9.46], [4.77, 8.41, 9.41], [3.18, 7.79, 10.32], [3.18, 5.83, 10.33], [6.36, 10.37, 12.16], [6.36, 8.41, 12.16], [4.77, 7.77, 13.08], [4.77, 5.82, 13.08], [4.77, 10.37, 14.92], [4.77, 8.41, 14.92], [3.18, 7.77, 15.84], [3.18, 5.82, 15.84], [6.36, 10.37, 17.68], [6.36, 8.41, 17.68], [4.77, 7.77, 18.6], [4.77, 5.82, 18.6], [4.79, 10.36, 20.44], [4.78, 8.41, 20.45], [3.2, 7.76, 21.38], [3.19, 5.82, 21.35], [0.0, 10.35, 23.25], [0.05, 8.41, 23.26], [4.82, 7.67, 24.11], [4.8, 5.78, 24.11], [6.36, 15.38, 6.95], [0.0, 13.59, 6.68], [4.78, 12.97, 7.49], [4.77, 11.02, 7.56], [4.77, 15.53, 9.46], [4.77, 13.59, 9.41], [3.18, 12.97, 10.32], [3.18, 11.01, 10.33], [6.36, 15.55, 12.16], [6.36, 13.6, 12.16], [4.77, 12.96, 13.08], [4.77, 11.0, 13.08], [4.77, 15.55, 14.92], [4.77, 13.6, 14.92], [3.18, 12.96, 15.84], [3.18, 11.0, 15.84], [6.36, 15.55, 17.68], [6.36, 13.6, 17.68], [4.77, 12.96, 18.6], [4.77, 11.0, 18.6], [4.77, 0.02, 20.44], [4.78, 13.61, 20.43], [3.19, 12.95, 21.29], [3.18, 11.0, 21.33], [0.01, 0.02, 23.26], [6.33, 13.61, 23.26], [4.71, 12.86, 24.06], [4.77, 10.98, 24.07], [4.55, 5.67, 43.72], [2.66, 3.9, 43.59], [0.34, 3.67, 43.57], [0.77, 6.34, 43.29], [1.35, 5.62, 43.54], [5.97, 3.29, 43.06], [1.32, 8.83, 42.97], [2.28, 3.96, 42.71], [3.85, 8.22, 43.29], [4.48, 8.95, 43.52], [0.82, 3.28, 41.69], [1.59, 3.21, 41.1], [3.28, 7.85, 41.35], [4.28, 2.94, 41.06], [5.9, 8.5, 40.83], [3.76, 6.12, 40.89], [4.55, 5.62, 41.14], [5.29, 7.91, 41.25], [2.64, 7.75, 40.65], [0.79, 5.73, 40.38], [1.13, 9.54, 38.96], [5.84, 3.78, 38.8], [3.01, 3.94, 38.46], [3.67, 9.87, 38.4], [4.59, 2.4, 38.42], [2.56, 4.79, 38.34], [4.09, 7.19, 38.27], [5.23, 4.17, 38.17], [0.32, 7.11, 38.12], [1.1, 7.16, 37.51], [3.73, 4.91, 37.08], [4.51, 4.96, 36.48], [5.96, 7.9, 36.43], [0.74, 4.88, 36.32], [2.27, 7.27, 36.25], [0.24, 9.66, 36.17], [1.16, 2.2, 36.19], [1.83, 8.13, 36.13], [5.31, 8.26, 35.8], [3.68, 2.52, 35.58], [3.95, 6.4, 34.27], [2.31, 4.38, 34.05], [5.8, 4.25, 33.71], [0.1, 6.09, 33.66], [1.02, 5.78, 33.68], [5.35, 3.39, 33.59], [0.52, 8.77, 33.53], [1.67, 4.01, 33.42], [3.12, 8.85, 33.37], [3.9, 8.8, 32.77], [0.16, 3.28, 32.33], [0.94, 3.22, 31.73], [2.4, 8.06, 31.69], [3.53, 3.3, 31.57], [5.07, 8.68, 31.5], [3.04, 6.3, 31.41], [3.96, 5.98, 31.44], [4.62, 7.83, 31.38], [1.75, 7.67, 31.07], [0.1, 5.66, 30.77], [0.43, 9.53, 29.52], [4.94, 3.76, 29.33], [2.37, 4.23, 28.42], [3.05, 9.59, 28.91], [3.77, 2.46, 29.09], [1.68, 4.69, 28.91], [3.25, 6.84, 28.56], [4.7, 4.11, 28.46], [5.95, 7.19, 28.55], [5.74, 7.64, 27.71], [3.91, 5.02, 25.99], [3.98, 4.67, 26.9], [5.68, 8.8, 26.11], [0.26, 5.41, 26.48], [1.82, 7.93, 26.05], [0.62, 10.36, 25.87], [1.17, 3.04, 25.81], [1.24, 8.65, 26.38], [4.95, 8.17, 25.99], [3.48, 1.91, 26.45], [4.55, 13.44, 43.72], [2.66, 11.68, 43.59], [0.34, 11.44, 43.57], [0.77, 14.11, 43.29], [1.35, 13.39, 43.54], [5.97, 11.06, 43.06], [1.32, 1.06, 42.97], [2.28, 11.74, 42.71], [3.85, 0.45, 43.29], [4.48, 1.18, 43.52], [0.82, 11.06, 41.69], [1.59, 10.98, 41.1], [3.28, 0.08, 41.35], [4.28, 10.72, 41.06], [5.9, 0.73, 40.83], [3.76, 13.89, 40.89], [4.55, 13.39, 41.14], [5.29, 0.13, 41.25], [2.64, 15.52, 40.65], [0.79, 13.5, 40.38], [1.13, 1.77, 38.96], [5.84, 11.56, 38.8], [3.01, 11.71, 38.46], [3.67, 2.1, 38.4], [4.59, 10.17, 38.42], [2.56, 12.56, 38.34], [4.09, 14.96, 38.27], [5.23, 11.95, 38.17], [0.32, 14.88, 38.12], [1.1, 14.94, 37.51], [3.73, 12.68, 37.08], [4.51, 12.73, 36.48], [5.96, 0.12, 36.43], [0.74, 12.66, 36.32], [2.27, 15.05, 36.25], [0.24, 1.89, 36.17], [1.16, 9.98, 36.19], [1.83, 0.36, 36.13], [5.31, 0.48, 35.8], [3.68, 10.29, 35.58], [3.95, 14.18, 34.27], [2.31, 12.15, 34.05], [5.8, 12.02, 33.71], [0.1, 13.86, 33.66], [1.02, 13.55, 33.68], [5.35, 11.17, 33.59], [0.52, 1.0, 33.53], [1.67, 11.78, 33.42], [3.12, 1.07, 33.37], [3.9, 1.02, 32.77], [0.16, 11.05, 32.33], [0.94, 11.0, 31.73], [2.4, 0.29, 31.69], [3.53, 11.07, 31.57], [5.07, 0.91, 31.5], [3.04, 14.07, 31.41], [3.96, 13.75, 31.44], [4.62, 0.05, 31.38], [1.77, 15.39, 31.09], [0.13, 13.44, 30.9], [0.43, 1.85, 29.49], [5.12, 11.63, 29.14], [2.39, 11.38, 28.95], [3.07, 1.77, 28.99], [3.93, 9.94, 29.08], [2.14, 12.32, 29.01], [3.37, 14.72, 28.89], [4.24, 11.99, 28.96], [6.05, 14.74, 28.72], [6.06, 15.41, 27.98], [3.61, 13.84, 26.01], [4.37, 13.19, 25.91], [6.03, 0.72, 26.11], [0.35, 12.87, 27.04], [2.3, 14.73, 26.5], [0.58, 2.35, 26.21], [0.43, 10.16, 26.8], [1.95, 15.2, 25.7], [5.98, 1.17, 26.97], [3.46, 10.4, 26.37]], "relaxed_positions_A": [[3.18, 5.01, 6.95], [3.18, 3.22, 6.68], [1.59, 2.61, 7.49], [1.59, 0.66, 7.56], [1.59, 5.16, 9.46], [1.59, 3.22, 9.41], [0.0, 2.61, 10.32], [6.36, 0.65, 10.33], [3.18, 5.18, 12.16], [3.18, 3.23, 12.16], [1.59, 2.59, 13.08], [1.59, 0.64, 13.08], [1.59, 5.18, 14.92], [1.59, 3.23, 14.92], [0.0, 2.59, 15.84], [0.0, 0.64, 15.84], [3.18, 5.18, 17.68], [3.18, 3.23, 17.68], [1.59, 2.59, 18.6], [1.59, 0.64, 18.6], [1.6, 5.22, 20.44], [1.59, 3.25, 20.4], [0.01, 2.57, 21.24], [6.36, 0.63, 21.35], [3.18, 5.21, 23.27], [3.12, 3.24, 23.2], [1.49, 2.53, 23.98], [1.6, 0.64, 24.11], [3.18, 10.2, 6.95], [3.18, 8.41, 6.68], [1.59, 7.79, 7.49], [1.59, 5.84, 7.56], [1.59, 10.35, 9.46], [1.59, 8.41, 9.41], [0.0, 7.79, 10.32], [6.36, 5.83, 10.33], [3.18, 10.37, 12.16], [3.18, 8.41, 12.16], [1.59, 7.77, 13.08], [1.59, 5.82, 13.08], [1.59, 10.37, 14.92], [1.59, 8.41, 14.92], [0.0, 7.77, 15.84], [0.0, 5.82, 15.84], [3.18, 10.37, 17.68], [3.18, 8.41, 17.68], [1.59, 7.77, 18.6], [1.59, 5.82, 18.6], [1.59, 10.36, 20.43], [1.61, 8.41, 20.45], [0.02, 7.78, 21.38], [6.36, 5.84, 21.3], [3.22, 10.34, 23.16], [3.22, 8.4, 23.26], [1.64, 7.66, 24.13], [1.57, 5.78, 24.07], [3.18, 15.38, 6.95], [3.18, 13.59, 6.68], [1.59, 12.97, 7.49], [1.59, 11.02, 7.56], [1.59, 15.53, 9.46], [1.59, 13.59, 9.41], [0.0, 12.97, 10.32], [6.36, 11.01, 10.33], [3.18, 15.55, 12.16], [3.18, 13.6, 12.16], [1.59, 12.96, 13.08], [1.59, 11.0, 13.08], [1.59, 15.55, 14.92], [1.59, 13.6, 14.92], [0.0, 12.96, 15.84], [0.0, 11.0, 15.84], [3.18, 15.55, 17.68], [3.18, 13.6, 17.68], [1.59, 12.96, 18.6], [1.59, 11.0, 18.6], [1.59, 15.55, 20.44], [1.58, 13.59, 20.44], [6.34, 12.94, 21.34], [0.01, 11.0, 21.37], [3.16, 0.03, 23.22], [3.19, 13.63, 23.15], [1.61, 12.82, 23.74], [1.63, 11.02, 24.15], [6.36, 5.01, 6.95], [0.0, 3.22, 6.68], [4.78, 2.61, 7.49], [4.77, 0.66, 7.56], [4.77, 5.16, 9.46], [4.77, 3.22, 9.41], [3.18, 2.61, 10.32], [3.18, 0.65, 10.33], [6.36, 5.18, 12.16], [6.36, 3.23, 12.16], [4.77, 2.59, 13.08], [4.77, 0.64, 13.08], [4.77, 5.18, 14.92], [4.77, 3.23, 14.92], [3.18, 2.59, 15.84], [3.18, 0.64, 15.84], [6.36, 5.18, 17.68], [6.36, 3.23, 17.68], [4.77, 2.59, 18.6], [4.77, 0.64, 18.6], [4.77, 5.2, 20.44], [4.75, 3.24, 20.42], [3.14, 2.59, 21.3], [3.18, 0.64, 21.33], [6.36, 5.23, 23.16], [6.36, 3.27, 23.05], [4.78, 2.47, 23.6], [4.77, 0.69, 24.08], [6.36, 10.2, 6.95], [0.0, 8.41, 6.68], [4.78, 7.79, 7.49], [4.77, 5.84, 7.56], [4.77, 10.35, 9.46], [4.77, 8.41, 9.41], [3.18, 7.79, 10.32], [3.18, 5.83, 10.33], [6.36, 10.37, 12.16], [6.36, 8.41, 12.16], [4.77, 7.77, 13.08], [4.77, 5.82, 13.08], [4.77, 10.37, 14.92], [4.77, 8.41, 14.92], [3.18, 7.77, 15.84], [3.18, 5.82, 15.84], [6.36, 10.37, 17.68], [6.36, 8.41, 17.68], [4.77, 7.77, 18.6], [4.77, 5.82, 18.6], [4.79, 10.36, 20.44], [4.79, 8.41, 20.45], [3.2, 7.76, 21.38], [3.19, 5.81, 21.36], [0.0, 10.34, 23.26], [0.05, 8.4, 23.26], [4.82, 7.66, 24.12], [4.8, 5.77, 24.12], [6.36, 15.38, 6.95], [0.0, 13.59, 6.68], [4.78, 12.97, 7.49], [4.77, 11.02, 7.56], [4.77, 15.53, 9.46], [4.77, 13.59, 9.41], [3.18, 12.97, 10.32], [3.18, 11.01, 10.33], [6.36, 15.55, 12.16], [6.36, 13.6, 12.16], [4.77, 12.96, 13.08], [4.77, 11.0, 13.08], [4.77, 15.55, 14.92], [4.77, 13.6, 14.92], [3.18, 12.96, 15.84], [3.18, 11.0, 15.84], [6.36, 15.55, 17.68], [6.36, 13.6, 17.68], [4.77, 12.96, 18.6], [4.77, 11.0, 18.6], [4.77, 0.01, 20.44], [4.78, 13.6, 20.43], [3.2, 12.95, 21.3], [3.18, 11.0, 21.33], [0.01, 0.02, 23.27], [6.33, 13.6, 23.25], [4.71, 12.85, 24.06], [4.78, 10.97, 24.07], [4.55, 5.65, 43.72], [2.66, 3.89, 43.59], [0.34, 3.65, 43.57], [0.77, 6.32, 43.3], [1.35, 5.6, 43.55], [5.97, 3.27, 43.06], [1.32, 8.81, 42.98], [2.29, 3.94, 42.71], [3.85, 8.2, 43.3], [4.48, 8.93, 43.52], [0.82, 3.27, 41.7], [1.59, 3.19, 41.11], [3.29, 7.83, 41.36], [4.28, 2.93, 41.06], [5.9, 8.49, 40.84], [3.77, 6.1, 40.9], [4.55, 5.6, 41.15], [5.29, 7.89, 41.26], [2.64, 7.73, 40.65], [0.79, 5.71, 40.38], [1.14, 9.52, 38.97], [5.84, 3.76, 38.8], [3.01, 3.92, 38.47], [3.67, 9.85, 38.41], [4.6, 2.38, 38.43], [2.56, 4.77, 38.35], [4.09, 7.17, 38.28], [5.23, 4.16, 38.17], [0.32, 7.09, 38.12], [1.1, 7.14, 37.52], [3.73, 4.89, 37.08], [4.51, 4.94, 36.48], [5.96, 7.88, 36.43], [0.74, 4.87, 36.32], [2.27, 7.26, 36.26], [0.24, 9.65, 36.17], [1.16, 2.18, 36.19], [1.83, 8.11, 36.14], [5.31, 8.24, 35.8], [3.68, 2.5, 35.58], [3.95, 6.39, 34.27], [2.31, 4.36, 34.06], [5.8, 4.23, 33.72], [0.1, 6.07, 33.66], [1.02, 5.76, 33.69], [5.35, 3.37, 33.6], [0.52, 8.75, 33.53], [1.67, 3.99, 33.43], [3.12, 8.83, 33.38], [3.9, 8.78, 32.78], [0.16, 3.26, 32.34], [0.94, 3.21, 31.74], [2.4, 8.04, 31.69], [3.54, 3.28, 31.58], [5.07, 8.66, 31.51], [3.04, 6.28, 31.42], [3.96, 5.96, 31.45], [4.62, 7.81, 31.39], [1.76, 7.65, 31.08], [0.09, 5.65, 30.77], [0.43, 9.52, 29.52], [4.94, 3.76, 29.35], [2.35, 4.19, 28.46], [3.04, 9.6, 28.92], [3.75, 2.46, 29.08], [1.66, 4.72, 28.89], [3.28, 6.83, 28.59], [4.72, 4.11, 28.47], [5.95, 7.18, 28.56], [5.74, 7.63, 27.72], [3.96, 5.03, 25.99], [4.0, 4.67, 26.89], [5.69, 8.81, 26.11], [0.29, 5.42, 26.49], [1.83, 7.94, 26.05], [0.6, 10.38, 25.86], [1.17, 3.06, 25.79], [1.23, 8.65, 26.38], [4.95, 8.17, 25.99], [3.47, 1.92, 26.46], [4.55, 13.42, 43.72], [2.66, 11.66, 43.59], [0.34, 11.42, 43.57], [0.77, 14.09, 43.3], [1.35, 13.38, 43.55], [5.97, 11.04, 43.06], [1.32, 1.04, 42.98], [2.29, 11.72, 42.71], [3.85, 0.43, 43.3], [4.48, 1.16, 43.52], [0.82, 11.04, 41.7], [1.59, 10.96, 41.11], [3.29, 0.06, 41.36], [4.28, 10.7, 41.06], [5.9, 0.71, 40.84], [3.77, 13.88, 40.9], [4.55, 13.38, 41.15], [5.29, 0.12, 41.26], [2.64, 15.5, 40.65], [0.79, 13.49, 40.38], [1.14, 1.75, 38.97], [5.84, 11.54, 38.8], [3.01, 11.7, 38.47], [3.67, 2.08, 38.41], [4.6, 10.16, 38.43], [2.56, 12.55, 38.35], [4.09, 14.94, 38.28], [5.23, 11.93, 38.17], [0.32, 14.87, 38.12], [1.1, 14.92, 37.52], [3.73, 12.66, 37.08], [4.51, 12.72, 36.48], [5.96, 0.11, 36.43], [0.74, 12.64, 36.32], [2.27, 15.03, 36.26], [0.24, 1.87, 36.17], [1.16, 9.96, 36.19], [1.83, 0.34, 36.14], [5.31, 0.46, 35.8], [3.68, 10.28, 35.58], [3.95, 14.16, 34.27], [2.31, 12.13, 34.06], [5.8, 12.0, 33.72], [0.1, 13.84, 33.66], [1.02, 13.54, 33.69], [5.35, 11.15, 33.6], [0.52, 0.98, 33.53], [1.67, 11.77, 33.43], [3.12, 1.05, 33.38], [3.9, 1.0, 32.78], [0.16, 11.03, 32.34], [0.94, 10.98, 31.74], [2.4, 0.27, 31.69], [3.54, 11.06, 31.58], [5.07, 0.89, 31.51], [3.04, 14.05, 31.42], [3.96, 13.74, 31.45], [4.62, 0.04, 31.39], [1.77, 15.37, 31.1], [0.13, 13.42, 30.91], [0.41, 1.84, 29.5], [5.12, 11.63, 29.16], [2.37, 11.39, 28.95], [3.04, 1.78, 28.99], [3.92, 9.98, 29.07], [2.14, 12.33, 29.02], [3.36, 14.72, 28.91], [4.24, 12.01, 28.98], [6.03, 14.74, 28.73], [6.05, 15.4, 27.98], [3.62, 13.84, 26.03], [4.37, 13.18, 25.92], [6.03, 0.74, 26.12], [0.35, 12.87, 27.06], [2.29, 14.73, 26.52], [0.59, 2.37, 26.21], [0.44, 10.18, 26.81], [1.94, 15.2, 25.72], [5.98, 1.21, 26.97], [3.45, 10.39, 26.37]], "largest_force_eV_per_A": 0.033}, "notes_on_the_results": {"warnings": ["The joined cell has rearranged, moving an atom of H in BaO₂H₂ by 2.1 Å, and another search could end elsewhere.", "Alone, the slab of BaO₂H₂ has rearranged, moving an atom of H by 2.4 Å. Its bare levels are that slab's, and the work is measured against it."]}, "run_times": ["structure search with the learned potential PET-MAD and D3 (328 atoms): 1,246 s on 16 vCPUs (Intel Xeon).", "r²SCAN+rVV10 potentials and edges of a bulk crystal in our DFT code, 2 runs (4 to 40 atoms): 6 to 20 s each on 16 vCPUs (AMD EPYC, Intel Xeon).", "HSE06 band edges of a bulk crystal in our DFT code (4 atoms): 9 s on 16 vCPUs (Intel Xeon).", "HSE06 band edges of a bulk crystal in our DFT code (40 atoms): 34 s on 60 vCPUs (Intel Xeon).", "r²SCAN+rVV10 relaxation of a slab in our DFT code (328 atoms): 766 s on 60 vCPUs (AMD EPYC).", "r²SCAN+rVV10 single point of a slab in our DFT code (328 atoms): 320 s on 60 vCPUs (AMD EPYC).", "r²SCAN+rVV10 relaxation of a slab in our DFT code, 2 runs (160 to 168 atoms): 198 to 209 s each on 16 vCPUs (AMD EPYC).", "r²SCAN+rVV10 single point of a slab in our DFT code, 2 runs (160 to 168 atoms): 95 to 123 s each on 16 vCPUs (AMD EPYC)."]}